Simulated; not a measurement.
{"series": "Co at the Σ3 (111)[1-10] symmetric tilt boundary of bcc metals", "what_changes": "the host", "about": "These values are gathered from the members' own records, and the series may have further members that aren't given here. A pair of members is compared in the methods that have both. The methods disagree on it if two put it in opposite orders, each by more than any stated margin, and it's otherwise too close to tell if one is within that margin. Signs are counted likewise. A percentage is null where the mean size is within the margin. Agreement between methods doesn't show that they're right.", "quantities": [{"quantity": "segregation energy, in eV: the guest's lowest form at the boundary less its lowest in the bulk, so negative where it's bound", "methods_and_checks": ["r²SCAN relaxations, from a learned potential's search, with the other methods as single points on those structures, scaled to their own lattices. They're at 0 K, with one guest in a small periodic cell. In our tests on 14 cases in metals, twice the area moved the lowest segregation energy by 0.04 eV on average (6% of the mean size, and at most 0.20 eV), and the change in the work of separation by 0.05 eV on average (5% of the mean size, and at most 0.39 eV). Harder searches on other potentials found a form over 0.05 eV lower, in the bulk or at the boundary, in none of 40 random cases, and on the faces in 1 of 40. This sort missed its lab check, of segregation energies in metals. Differences between guests' enthalpies in one metal were off by 0.43 eV, or 139% of their measured size. The median of three of our higher-energy boundaries stood for a polycrystal. Ours is the lowest site's energy at 0 K, while a measurement is made hot, and averages over many sites."], "members": [{"member": "Nb", "r²SCAN": -0.99, "PBEsol": -1.08, "RPBE": -1.0}, {"member": "W", "r²SCAN": -1.55, "PBEsol": -1.93, "RPBE": -1.65}], "agreement": {"margin": 0.05, "PBEsol against r²SCAN": {"on_each_member's_sign": {"agree": 2, "disagree": 0}, "on_each_pair's_order": {"agree": 1, "disagree": 0}, "mean_difference": -0.235, "mean_absolute_difference_as_percent_of_the_mean_size": 18.5, "mean_absolute_difference_in_changes_between_members_as_percent_of_their_mean_size": 51.8}, "RPBE against r²SCAN": {"on_each_member's_sign": {"agree": 2, "disagree": 0}, "on_each_pair's_order": {"agree": 1, "disagree": 0}, "mean_difference": -0.055, "mean_absolute_difference_as_percent_of_the_mean_size": 4.3, "mean_absolute_difference_in_changes_between_members_as_percent_of_their_mean_size": 16.1}}}, {"quantity": "change in the ideal work of separation, in eV for each guest, when the boundary is parted into two free faces, with the guest in its lowest form on or just under either face", "methods_and_checks": ["r²SCAN relaxations, from a learned potential's search, with the other methods as single points on those structures, scaled to their own lattices. They're at 0 K, with one guest in a small periodic cell. In our tests on 14 cases in metals, twice the area moved the lowest segregation energy by 0.04 eV on average (6% of the mean size, and at most 0.20 eV), and the change in the work of separation by 0.05 eV on average (5% of the mean size, and at most 0.39 eV). Harder searches on other potentials found a form over 0.05 eV lower, in the bulk or at the boundary, in none of 40 random cases, and on the faces in 1 of 40. This sort passed its lab check, of the sign of a guest's effect on cohesion in metals. Most of those measurements are loose, and the size of the change is unchecked."], "members": [{"member": "Nb", "note": "In r²SCAN, on the faces, the cell without the guest is magnetic, which may be an artefact.", "r²SCAN": 0.41, "PBEsol": 0.64, "RPBE": 0.51}, {"member": "W", "r²SCAN": 0.23, "PBEsol": 0.57, "RPBE": 0.31}], "agreement": {"margin": 0.05, "PBEsol against r²SCAN": {"on_each_member's_sign": {"agree": 2, "disagree": 0}, "on_each_pair's_order": {"agree": 1, "disagree": 0}, "mean_difference": 0.285, "mean_absolute_difference_as_percent_of_the_mean_size": 89.1, "mean_absolute_difference_in_changes_between_members_as_percent_of_their_mean_size": 61.1}, "RPBE against r²SCAN": {"on_each_member's_sign": {"agree": 2, "disagree": 0}, "on_each_pair's_order": {"agree": 1, "disagree": 0}, "mean_difference": 0.09, "mean_absolute_difference_as_percent_of_the_mean_size": 28.1, "mean_absolute_difference_in_changes_between_members_as_percent_of_their_mean_size": 11.1}}}]}